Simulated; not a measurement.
{"property": "local vibrational modes of a defect", "host": "bixbyite In₂O₃", "formula": "In2O3", "defect": "Ti on a site of In paired with an interstitial O", "symbol": "Ti_In–O_i", "charge": "+2", "space_group_of_the_host": "Ia-3", "series": ["Local modes of an interstitial O paired with another defect, in bixbyite In₂O₃", "Local modes of Ti_In–O_i in bixbyite In₂O₃, by charge", "Local modes of Ti_In–O_i(+2) across hosts"], "method": "Every value is calculated by DFT, and not measured, in the plane-wave PAW program VASP 6.6.1, and is in the meta-GGA r²SCAN unless it's under another method's name. The cell has 80 sites, on the lattice of r²SCAN in our DFT code, with one mean-value k-point, a cutoff of 500 eV and the PAW files In_d, O_GW_new and Ti_sv_GW. Its charge has a uniform background, and its forces no correction for that. Each run began with a rough one in PBEsol, from neutral atoms, whose mismatch in charge can set off a BRMIX warning there. The form and spin that it starts from were the lowest at this charge in HSE06, in a search of many sites, shapes and spins in our DFT code, on an earlier build, in which this charge is stable for some Fermi levels. That leaves out states whose carrier spreads into the host's bands. Such a search misses a lower form in about 4% of cases. r²SCAN relaxed that start, and moved the light atom (O#1) by ±0.02 Å along three axes. The other force constants began as the perfect supercell's in r²SCAN, with guessed springs for new bonds. Those that a local mode needs were then calculated, by further moves along it, until at least 95% of it lay along calculated moves. That analysis is by our own code. To compare methods, the screened hybrid HSE06 and the GGAs PBEsol and RPBE were each set to relax the defect in that cell, and to move it there along the highest of those modes, up to three (only the highest of a degenerate set), allowing for a small change in their shape. All keep that one lattice. Each method's own would change its values. There is no dispersion term, spin–orbit coupling, temperature or zero-point expansion of the lattice.", "lab_check": "For modes of heavier atoms, r²SCAN passed a check against 45 measured lines in semiconductors, with none in an oxide. It found no mode for one. Its harmonic values of the rest were 2.0% off on average and 9% at worst, and its changes between defects in one host were 8% off, with the right sign in 269 of the 270 that were over 3%. HSE06 was about 2% off, and PBEsol and RPBE 3 to 4% too low. Over both H and heavier atoms, 45 isotope shifts were 4.6% off. Most of the measured lines were read in abstracts, reviews and tables, and no mode in a gap of the host's bands was among them.", "known_error": "In 95 defects in oxides, nitrides and other crystals with wide gaps, a cell of about twice this size changed local modes by 0.5% on average and 2.6% at most, but for one that relaxed otherwise. A 2×2×2 k-mesh changed those of about 120 defects by 0.2% on average and 3% at most. Harder PAW files at 950 eV changed 115 defects' modes by 0.5% on average and 7% at most. Moving every atom changed three defects' by at most 0.2%. A mode near a band's edge can count as local in one cell and not in another, and one can be missed if it's weakly localised, above all in a gap, or if it lies mostly on a displaced neighbour. Under 1,000 cm⁻¹ HSE06's values, which come from its forces, are now and then rough. ", "definitions": "A local mode here lies outside the perfect crystal's phonon bands (over 1% above their top, or in a gap and 2.5% clear of them), and has at least 30% of its kinetic energy on the light atoms and their neighbours. The defect's other atoms may have modes of their own, which are given apart, and only where they were calculated and lie over 2% above the bands. The point group is that of the atoms within about 3 Å of the defect, to 0.05 Å. Modes that it makes degenerate are given as one, at their mean, since the cell's shape and its k-points can split them, and can lower the point group too. Wavenumbers are harmonic unless they're called anharmonic, and are for each element's commonest isotope. Whether a mode shows in infrared absorption or Raman scattering isn't calculated. A light atom's force constants and own wavenumbers are with every other atom held, along its three principal axes, and aren't lines of a spectrum. Its quartiles are those of the wavenumbers among which its kinetic energy along that axis is shared once all atoms move. Inside the host's bands these are rough, since they rest mostly on the perfect crystal's force constants, and are no sharp lines. A small v is a vacancy.", "notes": ["The perfect host's force constants were calculated with the PAW file In_d_GW in place of In_d.", "In the search this charge was not stable in r²SCAN, so it may not occur in equilibrium.", "The partly guessed force constants suggest a further mode above the host's bands, on the defect's other atoms. It wasn't calculated, and may be false."], "structure_in_r²SCAN": {"shape": "One O lies between the sites, with 1 O at 1.34 Å, 1 Ti at 2.08 Å and 1 In at 2.26 Å. One Ti lies on a 6-fold site of In, with 7 O at 1.94 to 2.12 Å. Those two atoms are 2.08 Å apart. Of the host's other atoms, these have drawn apart: In–O from 2.21 to 3.09 Å.", "point_group": "C1", "atoms_Å": {"O#1": "0.000 0.000 0.000", "O#2": "-0.787 1.080 -0.118", "Ti#3": "-1.286 -0.280 -1.614", "In#4": "1.572 0.096 1.623"}, "largest_force_left_eV/Å": 0.008}, "electrons_in_r²SCAN": {"net_spin_μB": 1, "moments_in_the_atoms'_spheres_μB": {"O#1": 0.44, "O#2": 0.28}, "least_gap_within_one_spin_at_the_k_point_eV": 0.53, "energies_of_other_net_spins_above_it_unrelaxed_eV": {"3 μB": 2.63}}, "top_of_the_host's_phonon_bands_in_r²SCAN": "628 cm⁻¹, from the force constants of a perfect cell of 160 sites. Those lack the long-range field of the longest longitudinal optical waves, which may lie higher, or in a gap. Without that field a gap among the optical bands can also close, and a mode in it then isn't listed.", "local_modes": [{"r²SCAN_wavenumber_cm⁻¹": 1064, "degeneracy": 1, "lies": "69% above the host's phonon bands", "motion": "It mainly stretches O#2–O#1.", "shares_of_its_kinetic_energy": {"O#1": 0.5, "O#2": 0.48}, "moves_for_a_longest_of_1": {"O#1": "0.63 -0.76 0.14", "O#2": "-0.58 0.79 -0.02", "Ti#3": "-0.04 -0.04 -0.04"}, "changes_of_bonds_with_those_moves": {"O#1–O#2": 1.98, "O#1–Ti#3": 0.45, "O#1–In#4": -0.5}, "direction_of_O#1's_move": "9° from a ⟨110⟩ direction", "isotopes_in_r²SCAN": [{"change": "¹⁸O in place of ¹⁶O at O#1", "wavenumber_cm⁻¹": 1034, "shift_cm⁻¹": -30.0}, {"change": "¹⁸O in place of ¹⁶O at O#2", "wavenumber_cm⁻¹": 1035, "shift_cm⁻¹": -29.0}], "by_method_cm⁻¹": {"r²SCAN": 1064, "HSE06": 1287, "PBEsol": 1017, "RPBE": 986}, "methods'_range_as_%_of_their_mean": 27.6}], "light_atoms_in_r²SCAN": [{"atom": "O#1", "neighbours_Å": {"O#2": 1.342, "Ti#3": 2.082, "In#4": 2.262}, "principal_axes": [{"axis": "-0.65 0.73 -0.19", "force_constant_eV/Å²": 35.6, "own_wavenumber_cm⁻¹": 778, "quartiles_cm⁻¹": [200, 720, 1060]}, {"axis": "0.34 0.51 0.79", "force_constant_eV/Å²": 9.65, "own_wavenumber_cm⁻¹": 405, "quartiles_cm⁻¹": [300, 420, 470]}, {"axis": "0.68 0.45 -0.58", "force_constant_eV/Å²": 3.45, "own_wavenumber_cm⁻¹": 242, "quartiles_cm⁻¹": [200, 220, 230]}]}], "bonds_by_method_Å": {"O#1–O#2": {"r²SCAN": 1.342, "HSE06": 1.298, "PBEsol": 1.359, "RPBE": 1.373}}, "host_crystal": {"primitive_cell_Å": ["5.0785 5.0785 5.0785", "5.0785 -5.0785 -5.0785", "-5.0785 5.0785 -5.0785"], "supercell_matrices": {"80 sites": [[1, 0, 1], [0, 1, 1], [-1, -1, 0]]}}, "run_times": ["r²SCAN relaxation, force constants and local modes, in VASP, in the small cell (81 atoms): 6,706 s on 16 vCPUs (AMD EPYC).", "HSE06 relaxation and displacements, in VASP, in the small cell (81 atoms): 10,062 s on 32 vCPUs (AMD EPYC).", "PBEsol relaxation and displacements, in VASP, in the small cell (81 atoms): 1,526 s on 16 vCPUs (AMD EPYC).", "RPBE relaxation and displacements, in VASP, in the small cell (81 atoms): 882 s on 16 vCPUs (AMD EPYC).", "r²SCAN single point at another spin, in VASP, in the small cell (81 atoms): 185 s on 16 vCPUs (AMD EPYC)."]}